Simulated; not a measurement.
{"series": "Adsorption of compounds of C on Si(100)-(2×1), with one H on each dimer atom", "what_changes": "the ligands", "about": "These values are gathered from the members' own records, and the series may have further members that aren't given here. A pair of members is compared in the methods that have both. The methods disagree on it if two put it in opposite orders, each by more than any stated margin, and it's otherwise too close to tell if one is within that margin. Signs are counted likewise. A percentage is null where the mean size is within the margin. Agreement between methods doesn't show that they're right.", "quantities": [{"quantity": "adsorption energy, in eV", "methods_and_checks": ["Plane-wave PAW DFT, with one adsorbate in a periodic slab's cell. A learned potential proposed the poses, r²SCAN+rVV10 relaxed the best, and the other functionals took its lowest structure, which they relaxed again on metals and left as it was elsewhere, so another form may be lower in them. Each value is for the lowest structure found in which the adsorbate stays whole, counted from the clean slab and the free adsorbate, and is negative for binding. A member that reacted in every start, or in effect in its lowest structure, is missing. Reactions weren't searched for and no barrier was calculated, so a member with no remark on a lower product may be only metastable too. Members can also differ in their cell, as each one's coverage shows, and unlike surfaces in their slab's thickness and in how fully they're ended."], "members": [{"member": "CH4", "note": "0.8 per nm²; no bond to the surface; its class is unchecked against measurements", "r²SCAN+rVV10": -0.12, "rev-vdW-DF2": -0.12, "RPBE-D3": -0.13, "HSE06-D3": -0.16, "ωB97M-V": -0.16}, {"member": "CH3F", "note": "0.8 per nm²; no bond to the surface; its class is unchecked against measurements", "r²SCAN+rVV10": -0.24, "rev-vdW-DF2": -0.22, "RPBE-D3": -0.15, "HSE06-D3": -0.21, "ωB97M-V": -0.28}, {"member": "CH2F2", "note": "0.8 per nm²; no bond to the surface; its class is unchecked against measurements", "r²SCAN+rVV10": -0.22, "rev-vdW-DF2": -0.18, "RPBE-D3": -0.12, "HSE06-D3": -0.18, "ωB97M-V": -0.25}, {"member": "CHF3", "note": "0.8 per nm²; no bond to the surface; its class is unchecked against measurements", "r²SCAN+rVV10": -0.2, "rev-vdW-DF2": -0.16, "RPBE-D3": -0.1, "HSE06-D3": -0.16, "ωB97M-V": -0.22}, {"member": "CF4", "note": "0.8 per nm²; no bond to the surface; its class is unchecked against measurements", "r²SCAN+rVV10": -0.18, "rev-vdW-DF2": -0.14, "RPBE-D3": -0.09, "HSE06-D3": -0.14, "ωB97M-V": -0.2}], "agreement": {"margin": 0.05, "all methods": {"on_each_member's_sign": {"agree": 5, "disagree": 0}, "on_each_pair's_order": {"agree": 1, "disagree": 0, "too_close_to_tell": 9}}, "rev-vdW-DF2 against r²SCAN+rVV10": {"on_each_member's_sign": {"agree": 5, "disagree": 0}, "on_each_pair's_order": {"agree": 3, "disagree": 0, "too_close_to_tell": 7}, "mean_difference": 0.028, "mean_absolute_difference_as_percent_of_the_mean_size": 14.6, "mean_absolute_difference_in_changes_between_members_as_percent_of_their_mean_size": 35.7}, "RPBE-D3 against r²SCAN+rVV10": {"on_each_member's_sign": {"agree": 5, "disagree": 0}, "on_each_pair's_order": {"agree": 1, "disagree": 0, "too_close_to_tell": 9}, "mean_difference": 0.074, "mean_absolute_difference_as_percent_of_the_mean_size": 40.6, "mean_absolute_difference_in_changes_between_members_as_percent_of_their_mean_size": 82.1}, "HSE06-D3 against r²SCAN+rVV10": {"on_each_member's_sign": {"agree": 5, "disagree": 0}, "on_each_pair's_order": {"agree": 1, "disagree": 0, "too_close_to_tell": 9}, "mean_difference": 0.022, "mean_absolute_difference_as_percent_of_the_mean_size": 19.8, "mean_absolute_difference_in_changes_between_members_as_percent_of_their_mean_size": 60.7}, "ωB97M-V against r²SCAN+rVV10": {"on_each_member's_sign": {"agree": 5, "disagree": 0}, "on_each_pair's_order": {"agree": 4, "disagree": 0, "too_close_to_tell": 6}, "mean_difference": -0.03, "mean_absolute_difference_as_percent_of_the_mean_size": 15.6, "mean_absolute_difference_in_changes_between_members_as_percent_of_their_mean_size": 21.4}}}]}